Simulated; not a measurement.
{"material": "I-42d AgGaS₂(110) on Fm-3m Na₂S(111)", "family": "junctions of semiconductors and insulators", "design": {"substrate": "Na2S", "film": "AgGaS2", "fit": 1}, "method": "One abrupt interface between two stoichiometric slabs in vacuum, at 0 K, with the film strained to the substrate. Indices are on the axes of each space group's standard setting. Each crystal was relaxed beforehand in r²SCAN+rVV10 in VASP. The learned potential PET-MAD ranked its faces and endings, and with D3 chose the arrangement, and but for magnetic metals and some other magnets set the film's thinning and inner displacements and each slab's far face, which DFT holds as they are. r²SCAN+rVV10 in our DFT code (PAW, 480 eV, dipole correction) relaxed up to 6 Å on each side of the interface, and the same atoms of each slab alone, for up to three pairs of endings. The values are those of the pair with the highest work of separation less the cost of its two cuts, which is the potential's less what the bare slabs gain in DFT. Band edges are those of the unstrained bulk crystals in HSE06, plus any spin–orbit shift from r²SCAN in VASP, lined up by the atoms' potentials in each slab's middle, and followed to the interface along any field there.", "check_against_measurements": {"summary": "The valence offsets were compared with published measurements on 103 pairs, whatever face was measured, and the conduction offsets on 40, many of them derived from measured gaps. They were 0.91 and 0.93 eV off (root mean square). Half of the valence offsets were within 0.38 eV, but 19 missed by over 1 eV, and the worst by 3.9 eV. Sorted afterwards, those with a face that is said to be made neutral by a partly filled plane, or with a warning of a field, did no better than predicting no change, and those with a gap of over 6 eV were about 1.2 eV off. The work and the dipole are unchecked. About a fifth of the library was added after this comparison: most of its magnets, ordered alloys and semimetals, every crystal of over 24 atoms, and those with Pr, Nd or a noble gas.", "properties": {"valence offset": {"bar": "missed, with a mean error in a change of 0.92 eV, against a bar of 0.35 and 1.76 for predicting no change", "least_change_taken_as_resolved": "0.95 eV"}, "conduction offset": {"bar": "missed, with a mean error in a change of 0.70 eV, against a bar of 0.35 and 1.42 for predicting no change", "least_change_taken_as_resolved": "0.95 eV"}}}, "known_limit": "Our DFT code often warns that a k-mesh, which is shifted off Γ, lacks the crystal's symmetry. For 107 bulk crystals with that warning, the HSE06 gaps were within 0.1 eV of VASP's. Its effect on the slabs is untested.", "warnings": ["Nothing tests how far the two crystals would react in time, or whether this interface could be grown. Other faces, endings or oxygen contents can give very different values."], "substrate": {"formula": "Na2S", "space_group": "Fm-3m", "lattice_lengths_A": [6.476, 6.476, 6.476], "face": "(111)", "cells_in_the_ending": 1, "outer_planes_before_relaxing": "Na, S at 0.9 Å, Na at 1.9 Å", "on_the_relaxed_bare_face": "each element's outermost atom lies at a depth of 0.0 Å for Na and 0.8 Å for S", "hse06_gap_eV": 3.59, "r2scan_rvv10_gap_without_spin_orbit_coupling_eV": 3.07, "spin_orbit_coupling_included": false, "bare_ionisation_energy_eV": 4.66, "bare_electron_affinity_eV": 1.07}, "film": {"formula": "AgGaS2", "space_group": "I-42d", "lattice_lengths_A": [5.735, 5.735, 10.313], "face": "(110)", "cells_in_the_ending": 1, "outer_planes_before_relaxing": "AgGaS, S at 0.3 Å, AgGaS at 2.1 Å, S at 2.3 Å", "on_the_relaxed_bare_face": "each element's outermost atom lies at a depth of 0.0 Å for S, 1.0 Å for Ag and 1.1 Å for Ga", "note": "The lattice lengths are the unstrained crystal's, and the bare levels the strained film's.", "hse06_gap_eV": 2.27, "r2scan_rvv10_gap_without_spin_orbit_coupling_eV": 1.56, "spin_orbit_coupling_included": true, "bare_ionisation_energy_eV": 6.55, "bare_electron_affinity_eV": 4.27}, "fit": "3 cells of AgGaS₂(110) on 7 of Na₂S(111), with [1-10] along [1-21], in 127.1 Å² and 237 atoms; the film is strained by +3.6% and −2.2% in the plane and −1.0% along its normal", "values": {"valence_offset_eV": 0.1, "conduction_offset_eV": -1.22, "work_of_separation_J_per_m2": 0.4, "shortest_distance_across_A": 2.29, "interface_dipole_eV": 1.98, "alignment": "between types I and II, as the two valence edges are nearly level"}, "standard_errors": {}, "definitions": {"valence_offset_eV": "The film's valence edge less the substrate's.", "conduction_offset_eV": "The film's conduction edge less the substrate's.", "work_of_separation_J_per_m2": "The energy to part the interface into two relaxed slabs, with the film still strained.", "shortest_distance_across_A": "The shortest distance between an atom of the substrate and one of the film.", "interface_dipole_eV": "How far joining raises the film's levels against the substrate's, from where a common vacuum level puts them."}, "search": ["the learned potential PET-MAD, with D3's dispersion, relaxed 32 placings, and has a work of separation of 0.50 J/m² for this one", "Na₂S ends, before relaxing and in one cell of its face, in Na, S at 0.9 Å, Na at 1.9 Å", "AgGaS₂ ends, before relaxing and in one cell of its face, in AgGaS, S at 0.3 Å, AgGaS at 2.1 Å, S at 2.3 Å"], "other_endings": [], "bonding": "shortest distance across 2.29 Å (Ga–S, the film's atom first); contacts within 1.17 times their covalent radii and 0.7 Å of both atoms' shortest: Ga–S 0.8 per nm² at 2.29 Å, Ag–S 0.8 per nm² at 2.54 Å, S–Na 4.7 per nm² at 2.65–3.08 Å, Ag–Na 2.4 per nm² at 3.09–3.47 Å", "structure": {"cell_A": [[0.0, 7.931, 0.0], [-16.027, -3.966, 0.0], [0.0, 0.0, 53.76]], "symbols": "Na S Na Na S Na Na S Na Na S Na Na S Na Na S Na Na S Na Na S Na Na S Na Na S Na Na S Na Na S Na Na S Na Na S Na Na S Na Na S Na Na S Na Na S Na Na S Na Na S Na Na S Na Na S Na Na S Na Na S Na Na S Na Na S Na Na S Na Na S Na Na S Na Na S Na Na S Na Na S Na Na S Na Na S Na Na S Na S Ag Ga S S Ag Ga S S Ag Ga S S Ag Ga S S Ag Ga S S Ag Ga S S Ag Ga S S Ag Ga S S Ag Ga S S Ag Ga S S Ag Ga S S Ag Ga S S Ag Ga S S Ag Ga S S Ag Ga S S Ag Ga S S Ag Ga S S Ag Ga S S Ag Ga S S Ag Ga S S Ag Ga S S Ag Ga S S Ag Ga S S Ag Ga S S Ag Ga S S Ag Ga S S Ag Ga S S Ag Ga S S Ag Ga S S Ag Ga S S Ag Ga S S Ag Ga S S Ag Ga S", "substrate_atoms": 105, "positions_from_the_learned_potential_A": [[-11.44, 1.32, 7.05], [-13.73, 2.65, 7.9], [-16.02, -3.96, 8.88], [-13.74, 2.64, 10.73], [-16.03, -3.97, 11.66], [-11.45, 1.32, 12.59], [-16.03, -3.97, 14.46], [-11.45, 1.32, 15.4], [-13.74, 2.64, 16.33], [-11.45, 1.32, 18.2], [-13.72, 2.64, 19.06], [-16.02, -3.96, 19.99], [-13.73, 2.68, 21.86], [-13.74, 0.0, 22.77], [-11.46, 1.28, 23.64], [-6.86, 1.32, 7.05], [-9.15, 2.65, 7.9], [-11.44, 3.97, 8.88], [-9.16, 2.64, 10.73], [-11.45, 3.97, 11.66], [-6.87, 1.32, 12.59], [-11.45, 3.97, 14.46], [-6.87, 1.32, 15.4], [-9.16, 2.64, 16.33], [-6.87, 1.32, 18.2], [-9.12, 2.66, 19.15], [-11.45, 3.97, 20.04], [-9.23, 2.65, 22.02], [-9.14, -0.0, 22.76], [-6.89, 1.07, 23.84], [-9.15, 5.29, 7.05], [-11.44, -1.32, 7.9], [-13.73, 0.01, 8.88], [-11.45, -1.33, 10.73], [-13.74, 0.0, 11.66], [-9.16, 5.29, 12.59], [-13.74, 0.0, 14.46], [-9.16, 5.29, 15.4], [-11.45, -1.32, 16.33], [-9.16, 5.29, 18.2], [-11.45, -1.32, 19.09], [-13.74, 0.01, 20.04], [-11.5, -1.35, 21.91], [-11.49, 3.95, 22.78], [-9.47, 5.47, 23.98], [-2.28, 1.32, 7.05], [-4.57, 2.65, 7.9], [-6.86, 3.97, 8.88], [-4.59, 2.64, 10.73], [-6.87, 3.97, 11.66], [-2.29, 1.32, 12.59], [-6.87, 3.97, 14.46], [-2.29, 1.32, 15.4], [-4.58, 2.64, 16.33], [-2.29, 1.32, 18.2], [-4.61, 2.67, 19.21], [-6.88, 3.96, 20.02], [-4.59, 2.61, 22.18], [-4.54, -0.05, 22.73], [-2.24, 1.16, 23.82], [-4.57, 5.29, 7.05], [-6.86, -1.32, 7.9], [-9.15, 0.01, 8.88], [-6.87, -1.33, 10.73], [-9.16, -0.0, 11.66], [-4.58, 5.29, 12.59], [-9.16, -0.0, 14.46], [-4.58, 5.29, 15.4], [-6.87, -1.32, 16.33], [-4.58, 5.29, 18.2], [-6.87, -1.36, 19.14], [-9.16, -0.01, 20.05], [-6.88, -1.34, 21.99], [-7.1, 4.05, 23.44], [-4.3, 5.52, 24.0], [-13.73, -2.64, 7.05], [-16.02, -1.32, 7.9], [-2.28, 3.97, 8.88], [-0.01, 2.64, 10.73], [-2.29, 3.97, 11.66], [-13.74, -2.64, 12.59], [-2.29, 3.97, 14.46], [-13.74, -2.64, 15.4], [-0.0, 2.64, 16.33], [-13.74, -2.64, 18.2], [-0.03, 2.66, 19.1], [-2.3, 3.94, 20.12], [-15.99, -1.35, 21.94], [-16.0, -3.95, 22.68], [-13.8, -2.61, 23.9], [-16.02, 1.32, 7.05], [-2.28, 6.61, 7.9], [-4.57, 0.01, 8.88], [-2.3, 6.61, 10.73], [-4.58, -0.0, 11.66], [0.0, 5.29, 12.59], [-4.58, -0.0, 14.46], [-0.0, 5.29, 15.4], [-2.29, 6.61, 16.33], [-0.0, 5.29, 18.2], [-2.29, 6.58, 19.1], [-4.58, -0.01, 20.04], [-2.24, 6.62, 21.88], [-2.29, 3.9, 23.02], [-15.86, 1.42, 23.66], [-0.54, 5.75, 46.71], [-1.44, -0.14, 45.71], [-1.36, 4.07, 45.65], [-0.35, 2.11, 46.05], [-13.86, 3.95, 44.32], [-4.8, 1.88, 44.43], [-15.12, -2.07, 44.18], [-3.23, -0.14, 43.97], [-0.45, 1.79, 42.32], [-1.81, 3.91, 42.16], [-1.82, -0.02, 42.17], [-0.47, 6.06, 42.05], [-3.15, 0.11, 40.32], [-15.19, -2.01, 40.16], [-4.49, 1.95, 40.16], [-13.83, 3.79, 40.01], [-0.47, 5.77, 38.31], [-1.84, -0.04, 38.16], [-1.82, 3.94, 38.16], [-0.48, 2.09, 38.0], [-13.84, 4.08, 36.31], [-4.51, 1.95, 36.14], [-15.18, -2.01, 36.15], [-3.15, -0.17, 36.0], [-0.47, 1.81, 34.29], [-1.84, 3.93, 34.15], [-1.82, -0.03, 34.15], [-0.48, 6.06, 33.99], [-3.15, 0.11, 32.29], [-15.19, -2.01, 32.13], [-4.49, 1.95, 32.14], [-13.83, 3.79, 31.99], [-0.49, 5.76, 30.31], [-1.8, -0.04, 30.15], [-1.87, 3.94, 30.12], [-0.51, 2.12, 30.03], [-13.91, 4.16, 28.35], [-4.77, 2.2, 28.25], [-15.21, -1.88, 28.19], [-3.33, -0.02, 28.14], [-0.45, 1.77, 26.32], [-2.1, 3.73, 25.61], [-1.46, -0.14, 26.95], [-0.85, 5.96, 26.01], [-11.23, -2.18, 46.71], [-12.13, -0.14, 45.71], [-12.05, 4.07, 45.65], [-11.03, 2.11, 46.05], [-8.52, -0.02, 44.32], [-15.48, 1.88, 44.43], [-9.78, 1.89, 44.18], [-13.91, -0.14, 43.97], [-11.13, 1.79, 42.32], [-12.49, 3.91, 42.16], [-12.51, -0.02, 42.17], [-11.15, -1.87, 42.05], [-13.84, 0.11, 40.32], [-9.85, 1.95, 40.16], [-15.18, 1.95, 40.16], [-8.49, -0.17, 40.01], [-11.16, -2.16, 38.31], [-12.52, -0.04, 38.16], [-12.5, 3.94, 38.16], [-11.17, 2.09, 38.0], [-8.49, 0.11, 36.31], [-15.19, 1.95, 36.14], [-9.84, 1.95, 36.15], [-13.83, -0.17, 36.0], [-11.16, 1.81, 34.29], [-12.52, 3.93, 34.15], [-12.5, -0.03, 34.15], [-11.17, -1.87, 33.99], [-13.84, 0.11, 32.29], [-9.85, 1.95, 32.13], [-15.18, 1.95, 32.14], [-8.49, -0.17, 31.99], [-11.11, -2.13, 30.21], [-12.36, 0.07, 30.23], [-12.5, 3.98, 30.15], [-11.06, 2.2, 29.91], [-8.54, 0.09, 28.29], [-15.46, 2.19, 28.03], [-9.65, 2.08, 28.07], [-13.98, 0.04, 28.16], [-11.09, 1.73, 26.32], [-12.13, 3.93, 26.62], [-12.18, -0.13, 26.88], [-11.52, -1.81, 25.71], [-5.88, 1.78, 46.71], [-6.79, 3.82, 45.71], [-6.71, 0.1, 45.65], [-5.69, 6.07, 46.05], [-3.18, 3.95, 44.32], [-10.14, -2.09, 44.43], [-4.43, 5.86, 44.18], [-8.57, 3.82, 43.97], [-5.79, 5.75, 42.32], [-7.15, -0.05, 42.16], [-7.17, 3.94, 42.17], [-5.81, 2.1, 42.05], [-8.49, 4.08, 40.32], [-4.51, 5.92, 40.16], [-9.84, -2.01, 40.16], [-3.15, 3.79, 40.01], [-5.82, 1.81, 38.31], [-7.18, 3.93, 38.16], [-7.16, -0.03, 38.16], [-5.83, 6.06, 38.0], [-3.15, 4.08, 36.31], [-9.85, -2.01, 36.14], [-4.49, 5.92, 36.15], [-8.49, 3.79, 36.0], [-5.82, 5.77, 34.29], [-7.18, -0.04, 34.15], [-7.16, 3.94, 34.15], [-5.83, 2.09, 33.99], [-8.49, 4.08, 32.29], [-4.51, 5.92, 32.13], [-9.84, -2.01, 32.14], [-3.15, 3.79, 31.99], [-5.96, 1.85, 30.36], [-7.38, 3.96, 29.89], [-7.17, -0.08, 30.15], [-5.85, 6.0, 30.0], [-3.09, 4.1, 28.21], [-10.03, -2.03, 27.82], [-4.46, 5.91, 28.17], [-8.39, 3.89, 27.52], [-5.71, 5.92, 26.27], [-6.59, 0.35, 26.81], [-6.69, 3.91, 25.72], [-5.3, 2.17, 25.81]], "relaxed_positions_A": [[-11.44, 1.32, 7.05], [-13.73, 2.65, 7.9], [-16.02, -3.96, 8.88], [-13.74, 2.64, 10.73], [-16.03, -3.97, 11.66], [-11.45, 1.32, 12.59], [-16.03, -3.97, 14.46], [-11.45, 1.32, 15.4], [-13.74, 2.64, 16.33], [-11.45, 1.32, 18.2], [-13.73, 2.64, 19.08], [-16.02, -3.96, 19.99], [-13.72, 2.69, 21.86], [-13.73, 0.01, 22.82], [-11.44, 1.29, 23.63], [-6.86, 1.32, 7.05], [-9.15, 2.65, 7.9], [-11.44, 3.97, 8.88], [-9.16, 2.64, 10.73], [-11.45, 3.97, 11.66], [-6.87, 1.32, 12.59], [-11.45, 3.97, 14.46], [-6.87, 1.32, 15.4], [-9.16, 2.64, 16.33], [-6.87, 1.32, 18.2], [-9.13, 2.66, 19.17], [-11.45, 3.97, 20.05], [-9.22, 2.66, 22.02], [-9.13, 0.01, 22.78], [-6.87, 1.07, 23.85], [-9.15, 5.29, 7.05], [-11.44, -1.32, 7.9], [-13.73, 0.01, 8.88], [-11.45, -1.33, 10.73], [-13.74, 0.0, 11.66], [-9.16, 5.29, 12.59], [-13.74, 0.0, 14.46], [-9.16, 5.29, 15.4], [-11.45, -1.32, 16.33], [-9.16, 5.29, 18.2], [-11.44, -1.32, 19.1], [-13.74, 0.01, 20.04], [-11.49, -1.35, 21.9], [-11.49, 3.96, 22.82], [-9.46, 5.49, 23.99], [-2.28, 1.32, 7.05], [-4.57, 2.65, 7.9], [-6.86, 3.97, 8.88], [-4.59, 2.64, 10.73], [-6.87, 3.97, 11.66], [-2.29, 1.32, 12.59], [-6.87, 3.97, 14.46], [-2.29, 1.32, 15.4], [-4.58, 2.64, 16.33], [-2.29, 1.32, 18.2], [-4.6, 2.67, 19.23], [-6.88, 3.97, 19.94], [-4.59, 2.62, 22.14], [-4.55, -0.05, 22.74], [-2.25, 1.15, 23.78], [-4.57, 5.29, 7.05], [-6.86, -1.32, 7.9], [-9.15, 0.01, 8.88], [-6.87, -1.33, 10.73], [-9.16, 0.0, 11.66], [-4.58, 5.29, 12.59], [-9.16, 0.0, 14.46], [-4.58, 5.29, 15.4], [-6.87, -1.32, 16.33], [-4.58, 5.29, 18.2], [-6.87, -1.35, 19.15], [-9.16, -0.0, 20.05], [-6.88, -1.34, 21.97], [-7.11, 4.06, 23.51], [-4.32, 5.54, 24.02], [-13.73, -2.64, 7.05], [-16.02, -1.32, 7.9], [-2.28, 3.97, 8.88], [-0.01, 2.64, 10.73], [-2.29, 3.97, 11.66], [-13.74, -2.64, 12.59], [-2.29, 3.97, 14.46], [-13.74, -2.64, 15.4], [0.0, 2.64, 16.33], [-13.74, -2.64, 18.2], [-0.03, 2.66, 19.12], [-2.3, 3.94, 20.1], [-15.98, -1.34, 21.94], [-16.01, -3.95, 22.7], [-13.81, -2.62, 23.89], [-16.02, 1.32, 7.05], [-2.28, 6.61, 7.9], [-4.57, 0.01, 8.88], [-2.3, 6.61, 10.73], [-4.58, 0.0, 11.66], [0.0, 5.29, 12.59], [-4.58, 0.0, 14.46], [0.0, 5.29, 15.4], [-2.29, 6.61, 16.33], [0.0, 5.29, 18.2], [-2.3, 6.58, 19.11], [-4.57, -0.01, 20.04], [-2.24, 6.61, 21.87], [-2.3, 3.91, 23.06], [-15.85, 1.43, 23.68], [-0.54, 5.76, 46.75], [-1.44, -0.13, 45.74], [-1.36, 4.08, 45.68], [-0.35, 2.12, 46.08], [-13.86, 3.96, 44.35], [-4.8, 1.89, 44.47], [-15.12, -2.06, 44.21], [-3.23, -0.13, 44.0], [-0.45, 1.8, 42.35], [-1.81, 3.93, 42.19], [-1.82, -0.01, 42.2], [-0.47, 6.08, 42.08], [-3.15, 0.13, 40.35], [-15.19, -2.0, 40.19], [-4.49, 1.97, 40.2], [-13.83, 3.8, 40.05], [-0.47, 5.79, 38.34], [-1.84, -0.03, 38.19], [-1.82, 3.95, 38.19], [-0.48, 2.11, 38.03], [-13.84, 4.09, 36.34], [-4.51, 1.96, 36.17], [-15.18, -2.0, 36.18], [-3.15, -0.16, 36.03], [-0.47, 1.82, 34.32], [-1.84, 3.94, 34.18], [-1.82, -0.02, 34.18], [-0.48, 6.07, 34.02], [-3.15, 0.13, 32.33], [-15.19, -2.0, 32.16], [-4.49, 1.97, 32.17], [-13.83, 3.8, 32.02], [-0.48, 5.77, 30.34], [-1.81, -0.04, 30.19], [-1.86, 3.96, 30.14], [-0.51, 2.12, 30.06], [-13.91, 4.16, 28.39], [-4.77, 2.21, 28.3], [-15.22, -1.89, 28.21], [-3.31, -0.02, 28.17], [-0.46, 1.77, 26.34], [-2.12, 3.72, 25.59], [-1.45, -0.16, 26.94], [-0.83, 5.92, 26.07], [-11.23, -2.17, 46.75], [-12.13, -0.13, 45.74], [-12.05, 4.08, 45.68], [-11.03, 2.12, 46.08], [-8.52, -0.01, 44.35], [-15.48, 1.89, 44.47], [-9.78, 1.9, 44.21], [-13.91, -0.13, 44.0], [-11.13, 1.8, 42.35], [-12.49, 3.93, 42.19], [-12.51, -0.01, 42.2], [-11.15, -1.85, 42.08], [-13.84, 0.13, 40.35], [-9.85, 1.96, 40.19], [-15.18, 1.97, 40.2], [-8.49, -0.16, 40.05], [-11.16, -2.15, 38.34], [-12.52, -0.03, 38.19], [-12.51, 3.95, 38.19], [-11.17, 2.11, 38.03], [-8.49, 0.13, 36.34], [-15.19, 1.96, 36.17], [-9.84, 1.97, 36.18], [-13.83, -0.16, 36.03], [-11.16, 1.82, 34.32], [-12.52, 3.94, 34.18], [-12.51, -0.02, 34.18], [-11.17, -1.86, 34.02], [-13.84, 0.13, 32.33], [-9.85, 1.96, 32.16], [-15.18, 1.97, 32.17], [-8.49, -0.16, 32.02], [-11.1, -2.13, 30.25], [-12.38, 0.06, 30.24], [-12.49, 3.98, 30.18], [-11.07, 2.2, 29.94], [-8.54, 0.08, 28.31], [-15.41, 2.18, 28.03], [-9.67, 2.06, 28.08], [-13.98, 0.03, 28.18], [-11.11, 1.73, 26.32], [-12.16, 3.91, 26.6], [-12.22, -0.13, 26.85], [-11.49, -1.84, 25.76], [-5.88, 1.8, 46.75], [-6.79, 3.84, 45.74], [-6.71, 0.11, 45.68], [-5.69, 6.08, 46.08], [-3.18, 3.96, 44.35], [-10.14, -2.08, 44.47], [-4.43, 5.87, 44.21], [-8.57, 3.84, 44.0], [-5.79, 5.76, 42.35], [-7.15, -0.04, 42.19], [-7.17, 3.95, 42.2], [-5.81, 2.11, 42.08], [-8.49, 4.09, 40.35], [-4.51, 5.93, 40.19], [-9.84, -2.0, 40.2], [-3.15, 3.8, 40.05], [-5.82, 1.82, 38.34], [-7.18, 3.94, 38.19], [-7.16, -0.02, 38.19], [-5.83, 6.07, 38.03], [-3.15, 4.09, 36.34], [-9.85, -2.0, 36.17], [-4.49, 5.93, 36.18], [-8.49, 3.8, 36.03], [-5.82, 5.79, 34.32], [-7.18, -0.03, 34.18], [-7.16, 3.95, 34.18], [-5.83, 2.11, 34.02], [-8.49, 4.09, 32.33], [-4.51, 5.93, 32.16], [-9.84, -2.0, 32.17], [-3.15, 3.8, 32.02], [-5.95, 1.84, 30.4], [-7.37, 3.96, 29.91], [-7.17, -0.08, 30.17], [-5.85, 6.01, 30.03], [-3.09, 4.1, 28.24], [-9.99, -2.05, 27.83], [-4.46, 5.91, 28.19], [-8.39, 3.87, 27.57], [-5.72, 5.93, 26.31], [-6.57, 0.37, 26.85], [-6.69, 3.91, 25.75], [-5.28, 2.19, 25.86]], "largest_force_eV_per_A": 0.073}, "run_times": ["structure search with the learned potential PET-MAD and D3 (237 atoms): 339 s on 16 vCPUs (Intel Xeon).", "r²SCAN+rVV10 potentials and edges of a bulk crystal in our DFT code, 2 runs (3 to 8 atoms): 4 to 6 s each on 16 vCPUs (AMD EPYC).", "HSE06 band edges of a bulk crystal in our DFT code, 2 runs (3 to 8 atoms): 6 to 11 s each on 16 vCPUs (AMD EPYC).", "r²SCAN+rVV10 relaxation of a slab in our DFT code, 3 runs (105 to 237 atoms): 86 to 393 s each on 16 vCPUs (AMD EPYC, Intel Xeon).", "r²SCAN+rVV10 single point of a slab in our DFT code (237 atoms): 456 s on 60 vCPUs (Intel Xeon).", "r²SCAN+rVV10 single point of a slab in our DFT code, 2 runs (105 to 132 atoms): 92 to 199 s each on 16 vCPUs (Intel Xeon)."]}